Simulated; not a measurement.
{"film": "amorphous In–Ga–Zn oxide (In:Ga:Zn = 1:2:1)", "defect": "a doubly ionised oxygen vacancy", "series": "Oxygen vacancies in whole cells of amorphous In–Ga–Zn oxides, from film to film", "method": "Plane-wave PAW DFT in our DFT code, at the one k-point (¼, ¼, ¼) and at the film's own fixed lattice. r²SCAN found the structures, with the middle of a smooth cutoff at 330 eV in the searches and then at 540 eV. HSE06, DD-PBE0 and HISS are single points at those structures, at 510 eV. DD-PBE0 has 1/ε∞ = 0.287 of exact exchange, by the film's calculated ε∞, and HISS is a double range-separated hybrid. An even number of electrons was relaxed without spin, and then tested for a lower magnetic state in r²SCAN, but not in the hybrids. \"HSE06, relaxed\" has each structure converged again in HSE06. The search alone was at the k-point (½, ½, ½). A site is named by the metals about its O in the perfect film. A vacancy's site is the O's place that is left over when all O are matched to those by the least movement. The vacancy was relaxed at every O, and again with each near O halfway into it. Further starts came from a learned potential, which relaxed nine hard shakes at every O, and annealed the 16 lowest sites for 16 ps at up to 900 K. The neutral vacancy was relaxed at every O and about the lowest ionised forms, with metals drawn together, but had no anneal of its own, which may raise the level. A neutral form counts only if it keeps its electrons, though one that gives them to the conduction band may lie lower. A minimum or a hop wasn't kept if its atoms that move over 0.5 Å (16 or more, for a neutral form) form a chain across the cell, and so join their own images. A glass can relax for good when it's disturbed. So at low or limiting minima the defect was undone and the film relaxed, and any gain of over 0.05 eV was added back there, and at each minimum that is nearer to that film than to the first. That test can miss a gain, so a low site may still owe some of its depth to one. It can also find a gain that a form hadn't taken, which puts that form too high. A vacancy's O was put back in its own place and in other holes, 24 of them for the lowest sites. Hops between those minima were then tried in rounds, the likeliest to carry the flow first, by nudged elastic bands, and each saddle was converged and relaxed down both sides. It gets the lesser of their gains, and lies no lower than either. A converged elastic band also joins its own ends, at its top, and a low one that failed to was run longer, with twice the images. A band can step over a narrow saddle or a gain, or pass through a minimum or a hop that spans the cell, and so may join its ends too low. A minimum's chain across the cell was counted from the first film. But once the search had ended, up to two refused minima of charge +2 were tested further, if they lay over 0.05 eV under the lowest and had no chain as counted from a film that had relaxed for good. Each was kept if it stayed that low after more tests for a gain, and also after allowing for its change against plain vacancies in a cell four times as large. A gain that those tests found was also added back at any kept minimum that is nearer to its film than to every earlier one. The long-range barrier is the top of the lowest way that was found from a site to its own periodic image, over the cell's lowest site, without the zero-point energy. The diffusivity D is that of one defect in equilibrium on the whole periodic network, as the mean of three axes. The search aims at the lowest way in any direction, so D is often that of one channel, which repeats from cell to cell. Rates are from harmonic transition-state theory with quantum modes and no thermal expansion, times Skodje and Truhlar's tunnelling factor for a parabolic barrier. A prefactor is one saddle's rate divided by exp(−barrier/kT), so it includes the zero-point energy, which the barrier leaves out. Every method's rate has r²SCAN's prefactor, in which any other mode within 15 cm⁻¹ of zero counts as 15. The modes are the whole cell's, at the search's settings. A site's share of the time includes its vibrations' free energy, and a rate from the lowest site counts only for that site's share. Only the sites and saddles that matter most were converged at 540 eV, and have their own hybrids and modes. The rest keep the search's energies, moved as those moved on average, though a hybrid can reorder them by a few tenths of an eV. A linear fit of ours, of the hybrids' energies to interatomic distances, then picked any further minima of charge +2 that a hybrid might put under the lowest, and up to three of those were converged too. One was passed over if it lay in another relaxed film, or if its own or a neighbour's undoing showed a gain in r²SCAN, or by that fit one of over half its depth in a hybrid. No value is the fit's. It also picked saddles to converge, where their assumed heights made a hybrid's way across seem too low or too high. A step's free energy is never taken as lower than that of either end. Where unconverged minima more than halved D in that way, the weightiest were converged too. A missed hop would make D too low, and a missed deeper site too high. A real film also has rarer and deeper sites than one cell, and other defects that trap, so fewer defects should move more slowly there. A formation energy has the Fermi level at the same method's conduction edge, with the atoms at rest, counts O from ½O₂ and H from ½H₂, and has Kumagai and Oba's correction for a charge's images, as the mean over the cell's converged structures at that charge. The level is the Fermi level at which the lowest forms that were found at the two charges tie, wherever they lie in the cell. It's counted from that edge, so one in the gap is negative. D is the vacancy's, as the net flow of O that it carries, and not a tracer's. D at the edge is for the Fermi level at the conduction edge, if the ionised vacancy freely becomes the cell's lowest neutral one, which is assumed not to move. That one's hops would raise it, and a lower neutral form would lower it. It leaves out the charge +1, and the change in vibrations between those two. In, Ga and Zn count as bonded to O within 2.65, 2.35 and 2.5 Å, and to H within 2.45, 2.2 and 2.25. A bond to O is broken or made if it passes that by 0.15 Å on both sides.", "film's_making": "The film is modelled by 8 cubic, periodic and stoichiometric cells of 171 atoms, with no surface and no hydrogen of their own. A learned potential cooled each from a melt, at 10 K/ps from 1,900 to 700 K, at no pressure. r²SCAN relaxed the cells to zero pressure, though a cube keeps a shear stress of about 1 GPa, and aged them: it put a vacancy (neutral, and +2) or a proton at each O, or a hydride beside each metal atom, relaxed, undid that and relaxed again, and kept any form that was over 0.04 eV lower with no O–O or metal–metal bond. A wider search can still find lower ones. A sputtered or ALD film isn't made so, and its structure may differ.", "known_errors": "An ionised vacancy's change fills much of so small a cell, so one cell's figures are rough. In six cells of different compositions, r²SCAN's search went on with more starts at every O, about 65% more hops and a longer anneal at 1,000 K. That found a lower way across in three, by 0.10 to 0.32 eV, and moved the barrier by 0.13 eV (root mean square; 9%) and D at 300 °C by 0.9 of a decade. In 12 cells the lowest site and the two weightiest saddles were converged again in a cell eight times as large, in r²SCAN at the lower cutoff and with no new search. The heights of 19 saddles moved by 0.27 eV (root mean square; 19% of the mean barrier), and by up to 0.8, while 5 didn't converge. None of those cells was of lowered density. A minimum that is nearer to several relaxed films than to the first takes the greatest of their gains, which may be too much. At the search's own sites every method takes r²SCAN's gain, which the lowest has in about a third of the cells. Some of a site's depth in a hybrid may be a gain of the film's that r²SCAN lacks. The remaining tests were of single hops in such films. At the full cutoff and with opposite finite differences, 12 hops' r²SCAN prefactors moved by 0.08 of a decade (root mean square; 20%), but the harmonic approximation itself wasn't tested. At the same structures, 31 r²SCAN barriers differed in VASP by 0.05 eV (root mean square; 6%). Against the RPA at the same structures, 36 barriers of defects with H were on average 12% lower in r²SCAN, and 7 to 8% in HSE06 and DD-PBE0, while HISS's scattered by 12%. For 24 of bare vacancies, the root mean square difference was 5% in HSE06 and DD-PBE0, 10% in r²SCAN and 14% in HISS.", "lab_check": "We found no measured barrier or rate that is known to be this defect's, so these values are unchecked. Models of films' anneals and transistors' drift that were built on like calculations have missed their tests against measurements.", "cell": {"name": "cell 3", "atoms": "In18 Ga36 Zn18 O99", "side_Å": 12.83, "film's_density_g/cm³": 5.66, "defects_per_cm³": "5e+20"}, "search": "777 relaxations and 720 tried hops gave 633 minima and 391 saddles that were kept. Of those, 7 sites and 12 tops were converged at 540 eV and kept, which in r²SCAN at 300 °C have 97% of the defect's time and 93% of the resistance. The main ones are given.", "lowest_sites": [{"site": "O 104 (InGa2)", "film's_change": {"furthest_move": "O by 1.89 Å", "move_over_0.5_Å": "6 O, 2 Ga and 1 Zn", "bonds_broken": "3 In–O, 5 Ga–O and 3 Zn–O", "bonds_made": "1 In–O, 5 Ga–O and 2 Zn–O"}, "over_the_lowest_eV": {"r²SCAN": 0.0, "HSE06": 0.0, "DD-PBE0": 0.0, "HISS": 0.0, "HSE06, relaxed": 0.0}, "share_of_the_defect's_time_in_r²SCAN": {"100 °C": "70%", "400 °C": "52%"}, "notes": ["Here or in a minimum beside it the film itself has relaxed for good, for which 0.75 eV, from the search, was added to every method's energy."]}, {"site": "O 104 (InGa2)", "film's_change": {"furthest_move": "O by 1.54 Å", "move_over_0.5_Å": "7 O, 2 Ga and 1 Zn", "bonds_broken": "2 In–O, 5 Ga–O and 3 Zn–O", "bonds_made": "1 In–O, 6 Ga–O and 1 Zn–O"}, "over_the_lowest_eV": {"r²SCAN": 0.03, "HSE06": 0.06, "DD-PBE0": 0.07, "HISS": 0.1, "HSE06, relaxed": 0.06}, "share_of_the_defect's_time_in_r²SCAN": {"100 °C": "22%", "400 °C": "23%"}, "notes": ["Here or in a minimum beside it the film itself has relaxed for good, for which 0.75 eV, from the search, was added to every method's energy."]}], "lowest_way_across_in_r²SCAN": {"steps": 9, "sites": "O 81 (In2Ga2), O 164 (In2Ga), O 115 (InGaZn2), O 155 (InGaZn), O 107 (In2Ga), O 81 (In2Ga2)"}, "limiting_steps": [{"step": "O moves into the vacancy", "top": "a saddle", "sites": ["In2Ga", "InGaZn"], "O_moves_Å": 1.71, "film's_change": {"furthest_move": "O by 1.71 Å", "move_over_0.5_Å": "4 O", "bonds_broken": "3 Ga–O", "bonds_made": "3 In–O and 2 Ga–O"}, "moving_O's_metals": "Ga at 1.88 Å (4 O), Ga at 2.02 Å (5 O), Ga at 2.31 Å (6 O), In at 2.62 Å (6 O)", "atoms_within_3.5_Å_of_the_moving_O_xyz": "O 0.00 0.00 0.00; Ga 0.47 -0.25 -1.81; Ga -0.26 1.96 0.37; Ga 2.28 0.29 0.24; O 1.82 -1.27 -0.99; O 1.51 2.04 -0.25; In 0.77 -2.34 0.89; O -2.11 1.75 0.28; Ga -2.65 0.12 0.91; O -1.61 -0.52 2.32; O 0.12 1.88 2.28; O -0.97 -0.96 -2.79; O 2.45 -1.20 1.55; O -3.00 -1.25 -0.27; O 1.15 0.99 -2.99", "imaginary_wavenumber_cm⁻¹": 98, "over_the_lowest_site_eV": {"r²SCAN": 1.63, "HSE06": 1.77, "DD-PBE0": 1.84, "HISS": 2.08, "HSE06, relaxed": 1.77}, "prefactor_from_r²SCAN's_lowest_site_THz": {"100 °C": 100.0, "200 °C": 88.0, "300 °C": 80.0, "400 °C": 76.0}, "share_of_the_network's_resistance_in_r²SCAN": {"100 °C": "33%", "400 °C": "48%"}}, {"step": "O moves into the vacancy", "top": "a saddle", "sites": ["InGaZn2", "InGaZn"], "O_moves_Å": 1.84, "film's_change": {"furthest_move": "O by 1.84 Å", "move_over_0.5_Å": "1 O and 1 Zn", "bonds_broken": "1 In–O and 1 Ga–O", "bonds_made": "1 Ga–O"}, "moving_O's_metals": "Zn at 1.95 Å (4 O), Ga at 1.98 Å (5 O), In at 2.35 Å (5 O)", "atoms_within_3.5_Å_of_the_moving_O_xyz": "O 0.00 0.00 0.00; Zn -0.24 0.77 -1.77; Ga 1.33 -1.18 0.87; In -1.58 1.44 0.98; Ga -1.54 -1.84 0.72; O -0.15 -1.60 1.97; O -1.79 1.77 -1.07; O 2.70 -0.63 -0.39; Ga 1.48 2.32 1.11; O -2.85 -0.89 -0.14; O -0.12 2.51 1.98; O 1.31 -2.96 -0.01; O 2.37 2.16 -0.46; O 1.84 0.06 -2.73; Zn 2.03 -1.82 -1.90; O 2.15 1.18 2.45", "imaginary_wavenumber_cm⁻¹": 98, "over_the_lowest_site_eV": {"r²SCAN": 1.41, "HSE06": 1.4, "DD-PBE0": 1.39, "HISS": 1.45, "HSE06, relaxed": 1.41}, "prefactor_from_r²SCAN's_lowest_site_THz": {"100 °C": 0.19, "200 °C": 0.21, "300 °C": 0.22, "400 °C": 0.23}, "share_of_the_network's_resistance_in_r²SCAN": {"100 °C": "48%", "400 °C": "4%"}}, {"step": "O moves into the vacancy", "top": "a saddle", "sites": ["InGaZn2", "InGaZn"], "O_moves_Å": 2.18, "film's_change": {"furthest_move": "O by 2.18 Å", "move_over_0.5_Å": "5 O, 1 Zn and 2 Ga", "bonds_broken": "2 In–O and 2 Ga–O", "bonds_made": "3 Ga–O and 1 Zn–O"}, "moving_O's_metals": "Zn at 1.92 Å (3 O), Ga at 2.00 Å (5 O), In at 2.24 Å (5 O)", "atoms_within_3.5_Å_of_the_moving_O_xyz": "O 0.00 0.00 0.00; Zn -0.32 0.69 -1.76; Ga 1.44 -1.01 0.96; In -1.35 1.39 1.12; Ga -1.45 -2.01 0.63; O -0.03 -1.79 1.83; O -1.77 1.73 -0.97; O 1.84 0.64 1.98; O 2.76 -0.77 -0.44; O -2.81 -1.14 -0.21; Ga 2.22 2.11 0.91; O 2.44 1.96 -0.87", "imaginary_wavenumber_cm⁻¹": 71, "over_the_lowest_site_eV": {"r²SCAN": 1.64, "HSE06": 1.77, "DD-PBE0": 1.84, "HISS": 2.11, "HSE06, relaxed": 1.78}, "prefactor_from_r²SCAN's_lowest_site_THz": {"100 °C": 62.0, "200 °C": 50.0, "300 °C": 44.0, "400 °C": 41.0}, "share_of_the_network's_resistance_in_r²SCAN": {"100 °C": "11%", "400 °C": "23%"}}, {"step": "O moves into the vacancy", "top": "a saddle", "sites": ["In2Ga", "In2Ga2"], "O_moves_Å": 2.17, "film's_change": {"furthest_move": "O by 2.51 Å", "move_over_0.5_Å": "5 O and 1 Ga", "bonds_broken": "3 In–O and 3 Ga–O", "bonds_made": "3 In–O and 3 Ga–O"}, "moving_O's_metals": "Ga at 1.82 Å (4 O), Ga at 1.84 Å (5 O)", "atoms_within_3.5_Å_of_the_moving_O_xyz": "O 0.00 0.00 0.00; Ga -1.06 0.60 1.35; Ga 1.75 -0.24 0.53; O 0.91 -1.09 2.30; O 2.45 0.36 -1.39; O 2.28 1.48 1.02; O -2.52 1.33 0.60; Ga -0.50 -2.22 1.86; In 1.42 2.69 -0.66; O -0.36 1.74 2.57; O -1.92 -0.74 2.47; O -2.63 -0.91 -1.89; O 0.69 -3.30 0.86", "imaginary_wavenumber_cm⁻¹": 82, "over_the_lowest_site_eV": {"r²SCAN": 1.43, "HSE06": 1.61, "DD-PBE0": 1.65, "HISS": 1.82, "HSE06, relaxed": 1.62}, "prefactor_from_r²SCAN's_lowest_site_THz": {"100 °C": 13.0, "200 °C": 12.0, "300 °C": 12.0, "400 °C": 12.0}, "share_of_the_network's_resistance_in_r²SCAN": {"100 °C": "2%", "400 °C": "2%"}, "sets_the_barrier_in": ["r²SCAN"]}, {"step": "O moves into the vacancy", "top": "a saddle", "sites": ["In2Ga", "InGa2Zn"], "O_moves_Å": 1.78, "film's_change": {"furthest_move": "O by 1.90 Å", "move_over_0.5_Å": "5 O and 1 In", "bonds_broken": "1 In–O, 2 Ga–O and 1 Zn–O", "bonds_made": "2 In–O, 1 Ga–O and 1 Zn–O"}, "moving_O's_metals": "Ga at 1.81 Å (4 O), In at 2.05 Å (5 O), Zn at 2.31 Å (5 O)", "atoms_within_3.5_Å_of_the_moving_O_xyz": "O 0.00 0.00 0.00; Ga 0.70 0.49 1.60; In -1.57 -1.31 0.18; Zn -1.42 1.71 -0.64; O 0.03 -1.75 -2.06; O -2.56 0.71 0.60; O 1.96 1.79 1.04; O 2.32 0.28 -1.83; O -0.37 1.70 2.48; Ga 1.84 -1.52 -1.99; O 1.51 -0.74 2.65; O -1.62 -1.42 2.36; Ga 2.91 1.52 -0.59; O -0.44 2.34 -2.46", "imaginary_wavenumber_cm⁻¹": 63, "over_the_lowest_site_eV": {"r²SCAN": 1.51, "HSE06": 1.53, "DD-PBE0": 1.58, "HISS": 1.76, "HSE06, relaxed": 1.52}, "prefactor_from_r²SCAN's_lowest_site_THz": {"100 °C": 15.0, "200 °C": 12.0, "300 °C": 11.0, "400 °C": 10.0}, "share_of_the_network's_resistance_in_r²SCAN": {"100 °C": "0%", "400 °C": "1%"}, "sets_the_barrier_in": ["HSE06", "HSE06, relaxed"], "notes": ["Here or in a minimum beside it the film itself has relaxed for good, for which 0.75 eV, from the search, was added to every method's energy."]}, {"step": "O moves into the vacancy", "top": "a saddle", "sites": ["In2Ga", "InGa2"], "O_moves_Å": 1.99, "film's_change": {"furthest_move": "O by 1.99 Å", "move_over_0.5_Å": "3 O, 1 In and 1 Zn", "bonds_broken": "2 In–O, 1 Ga–O and 1 Zn–O", "bonds_made": "1 In–O, 3 Ga–O and 1 Zn–O"}, "moving_O's_metals": "Ga at 1.76 Å (5 O), In at 2.00 Å (5 O)", "atoms_within_3.5_Å_of_the_moving_O_xyz": "O 0.00 0.00 0.00; Ga 1.38 0.95 -0.54; In -0.63 -1.90 -0.04; O -2.12 -0.73 1.50; O 0.22 2.30 -1.44; Ga -1.45 0.85 2.18; O 2.68 -0.44 0.66; Ga -1.36 1.54 -2.09; O -0.75 2.43 1.49; O -2.70 0.74 -1.08; O 2.11 2.04 0.87; O -2.35 -1.91 -1.09; O 0.61 -2.97 1.29; O 0.42 -2.90 -1.63; In 1.97 -1.65 2.32", "imaginary_wavenumber_cm⁻¹": 113, "over_the_lowest_site_eV": {"r²SCAN": 1.6, "HSE06": 1.55, "DD-PBE0": 1.51, "HISS": 1.45, "HSE06, relaxed": 1.55}, "prefactor_from_r²SCAN's_lowest_site_THz": {"100 °C": 0.57, "200 °C": 0.75, "300 °C": 0.88, "400 °C": 0.96}, "share_of_the_network's_resistance_in_r²SCAN": {"100 °C": "0%", "400 °C": "0%"}, "sets_the_barrier_in": ["DD-PBE0", "HISS"]}], "long-range_barrier_eV": {"r²SCAN": 1.43, "HSE06": 1.53, "DD-PBE0": 1.51, "HISS": 1.45, "HSE06, relaxed": 1.52}, "its_range_across_methods": {"eV": 0.1, "percent_of_their_mean": 7}, "that_barrier_plus_the_lowest_site's_formation_energy_eV": {"r²SCAN": 3.76, "HSE06": 4.05, "DD-PBE0": 4.97, "HISS": 4.98, "HSE06, relaxed": 4.1}, "plainly_relaxed_vacancies_over_the_lowest_site_in_r²SCAN_eV": {"least": 0.15, "median": 1.75}, "level_(+2/0)_between_the_lowest_forms,_from_the_conduction_edge_eV": {"r²SCAN": 0.21, "HSE06": 0.03, "DD-PBE0": -0.4, "HISS": -0.27, "HSE06, relaxed": 0.0}, "diffusivity": {"100 °C": {"log10_of_D_in_cm²/s": {"r²SCAN": -21.9, "DD-PBE0": -22.5, "HISS": -22.8, "HSE06, relaxed": -22.4}, "range_in_decades": 0.9, "log10_of_D_at_the_edge": {"r²SCAN": -21.9, "DD-PBE0": -33.2, "HISS": -30.0, "HSE06, relaxed": -22.6}}, "200 °C": {"log10_of_D_in_cm²/s": {"r²SCAN": -17.6, "HSE06": -18.2, "DD-PBE0": -18.3, "HISS": -18.7, "HSE06, relaxed": -18.3}, "range_in_decades": 1.1, "log10_of_D_at_the_edge": {"r²SCAN": -17.6, "HSE06": -18.2, "DD-PBE0": -26.6, "HISS": -24.2, "HSE06, relaxed": -18.5}}, "300 °C": {"log10_of_D_in_cm²/s": {"r²SCAN": -14.7, "HSE06": -15.4, "DD-PBE0": -15.6, "HISS": -16.0}, "range_in_decades": 1.3, "log10_of_D_at_the_edge": {"r²SCAN": -14.7}}, "400 °C": {"log10_of_D_in_cm²/s": {"r²SCAN": -12.7, "HSE06": -13.4, "DD-PBE0": -13.6, "HISS": -14.1, "HSE06, relaxed": -13.5}, "range_in_decades": 1.4, "log10_of_D_at_the_edge": {"r²SCAN": -12.7, "HSE06": -13.5, "DD-PBE0": -19.3, "HISS": -17.9, "HSE06, relaxed": -13.6}}}, "Arrhenius_fit_of_D": {"activation_energy_eV": {"r²SCAN": 1.53, "HSE06": 1.47, "DD-PBE0": 1.48, "HISS": 1.45, "HSE06, relaxed": 1.48}, "log10_of_D0_in_cm²/s": {"r²SCAN": -1.2, "HSE06": -2.5, "DD-PBE0": -2.5, "HISS": -3.2, "HSE06, relaxed": -2.5}}, "notes": ["The defect was undone at 56 minima of charge +2, and gains of up to 0.75 eV were added back at 95 of all 633. Without that, r²SCAN's barrier in the search would be 1.74 eV and not 1.43."], "run_times": ["rough r²SCAN relaxations of a search, in our DFT code, 236 runs (171 atoms): 40 to 1,382 s each on 4 vCPUs (AMD EPYC, Intel Xeon).", "rough r²SCAN searches for saddles, from guesses or nudged elastic bands, with their descents, in our DFT code, 308 runs (170 atoms): 136 to 5,111 s each on 4 vCPUs (AMD EPYC, Intel Xeon).", "r²SCAN relaxation and single point, in our DFT code, 7 runs (170 atoms): 175 to 467 s each on 8 vCPUs (AMD EPYC, Intel Xeon).", "single points in HSE06, DD-PBE0, HISS, with the search for lower states, in our DFT code, 19 runs (170 atoms): 40 to 76 s each on one H100.", "HSE06 relaxation and single point, in our DFT code, 7 runs (170 atoms): 21 to 24 s each on one H100.", "the whole cell's rough r²SCAN force constants, by finite differences, in our DFT code, 19 runs (170 atoms): 127 to 150 s each on one H100.", "r²SCAN saddle search and single point, in our DFT code, 12 runs (170 atoms): 184 to 618 s each on 8 vCPUs (AMD EPYC, Intel Xeon).", "HSE06 saddle search and single point, in our DFT code, 12 runs (170 atoms): 28 to 42 s each on one H100.", "the molecule O₂ in each method, in our DFT code (2 atoms): 88 s on one H200."]}